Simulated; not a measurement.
{"formula": "NaPaS3", "space_group": "R-3", "property": "Bader charges", "method": {"name": "r²SCAN+rVV10, with Bader's analysis of the density", "program": "our DFT code", "known_error": "In our tests on over 100 crystals, our DFT code's and VASP's mean charges of an element differed by 0.01 e in the median, and by about 0.3 e at most, in perchlorates, where our DFT code's match a calculation with all the electrons."}, "notes": ["A Bader charge is not an oxidation state: in a salt it's usually smaller, and in an alloy it also counts how the atoms share the space.", "Our own script averages the atoms' charges, and gives any maximum of the density on a bond between two like atoms of a non-metal or metalloid to those atoms.", "The values leave out spin–orbit coupling.", "The remaining notes are on the crystal's structure and ground state.", "Few compounds of Pa have been made, so a missing competing phase is likelier than usual.", "The gap in r²SCAN+rVV10 is typically 20 to 30% too narrow, by our tests.", "With spin–orbit coupling a gap in r²SCAN+rVV10 is usually too narrow, so it needn't be nearer the real one than the gap without."], "values": {"mean_charges_e": {"Na": 0.87, "Pa": 2.36, "S": -1.08}, "mean_basin_volumes_Å3": {"Na": 9.9, "Pa": 18.8, "S": 33.6}}, "structure": {"cell": {"a": 6.966, "c": 18.548}, "sites": [["Na", "6c", 0, 0, 0.1364], ["Pa", "6c", 0, 0, 0.3395], ["S", "18f", 0.0126, 0.3829, 0.9205]], "relaxed_in": "r²SCAN+rVV10", "starting_structure": "a guess, made by putting other elements into another crystal's structure, and relaxing or resizing it with learned potentials"}, "ground_state": {"method": "r²SCAN+rVV10", "program": "our DFT code", "energy_above_hull_meV_per_atom": 18, "magnetic_order": "none"}, "run_times": {"this_property": ["Our DFT code, r²SCAN+rVV10 single point with Bader charges (10 atoms, 162 k-points): 55 s on 4 vCPUs (Intel Xeon)."]}}